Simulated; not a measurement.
{"formula": "Y2Ir4GaSn3", "space_group": "P-4m2", "property": "Bader charges", "method": {"name": "r²SCAN, with Bader's analysis of the density", "program": "our DFT code", "known_error": "In our tests on over 100 crystals, our DFT code's and VASP's mean charges of an element differed by 0.01 e in the median, and by about 0.3 e at most, in perchlorates, where our DFT code's match a calculation with all the electrons."}, "notes": ["Sites are numbered by element in the order of the structure's list, and are given only where an element's atoms differ by 0.05 e or more.", "A Bader charge is not an oxidation state: in a salt it's usually smaller, and in an alloy it also counts how the atoms share the space.", "Our own script averages the atoms' charges, and gives any maximum of the density on a bond between two like atoms of a non-metal or metalloid to those atoms.", "Electrons between the atoms, as in an electride, count as an atom's unless the density has a maximum there.", "The values leave out spin–orbit coupling."], "structure": {"cell": {"a": 4.307, "c": 10.923}, "sites": [["Y", "2g", 0, 0.5, 0.2514], ["Ir", "1a", 0, 0, 0], ["Ir", "1b", 0.5, 0.5, 0], ["Ir", "2g", 0, 0.5, 0.6316], ["Ga", "1c", 0.5, 0.5, 0.5], ["Sn", "1d", 0, 0, 0.5], ["Sn", "2g", 0, 0.5, 0.8655]], "relaxed_in": "r²SCAN", "starting_structure": "a guess, made by putting other elements into a known structure and scaling its cell"}, "values": {"mean_charges_e": {"Y": 1.84, "Ir": -1.39, "Ga": 0.44, "Sn": 0.49}, "charges_of_unlike_sites_e": {"Ir1": -1.06, "Ir2": -1.06, "Ir3": -1.73, "Sn1": 0.56, "Sn2": 0.45}, "mean_basin_volumes_Å3": {"Y": 16.3, "Ir": 25.0, "Ga": 14.6, "Sn": 18.5}}, "ground_state": {"method": "r²SCAN", "program": "our DFT code", "energy_above_hull_meV_per_atom": 104, "magnetic_order": "none"}, "run_times": {"this_property": ["Our DFT code, r²SCAN single point with Bader charges (10 atoms, 432 k-points): 39 s on 4 vCPUs (AMD EPYC)."]}}